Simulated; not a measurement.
{"material": "Pm-3m BaMoO₃(111) on Pnma SrCO₃(100)", "family": "metals on semiconductors and insulators", "design": {"substrate": "SrCO3", "film": "BaMoO3", "fit": 1}, "method": "One abrupt interface between two stoichiometric slabs in vacuum, at 0 K, with the film strained to the substrate. Indices are on the axes of each space group's standard setting. Each crystal was relaxed beforehand in r²SCAN+rVV10 in VASP. The learned potential PET-MAD ranked its faces and endings, and with D3 chose the arrangement, and but for magnetic metals and some other magnets set the film's thinning and inner displacements and each slab's far face, which DFT holds as they are. r²SCAN+rVV10 in our DFT code (PAW, 480 eV, dipole correction) relaxed up to 6 Å on each side of the interface, and the same atoms of each slab alone, for up to three pairs of endings. The values are those of the pair with the highest work of separation less the cost of its two cuts, which is the potential's less what the bare slabs gain in DFT. Band edges are those of the unstrained bulk crystals in HSE06, plus any spin–orbit shift from r²SCAN in VASP, lined up by the atoms' potentials in each slab's middle, and followed to the interface along any field there.", "check_against_measurements": {"summary": "The barriers were compared with published measurements on 249 pairs, whatever face was measured and with a pair's two barriers related by its measured gap, and were 0.45 eV off for electrons and 0.53 for holes (root mean square), with the largest misses on wide gaps. Their differences between two substrates under one metal beat predicting none, though for electrons only narrowly without the gaps of over 5 eV, but those between two metals on one substrate didn't: they were 0.44 eV off against 0.38, though 70% of those measured at 0.2 eV or more had the right sign. The works were compared with those of 62 pairs, mostly from liquid drops on ceramics or glass and then raised by 28% (the median by which the solid metals' calculated surface energies exceed their liquids' measured surface tensions), and were 0.76 J/m² too high on average, most of all on nitrides, SiC and diamond, and their differences were worse than predicting none (1.04 against 0.54 J/m²). The dipole is unchecked. Where two metals' barriers were calculated to differ by 0.65 eV or more, the measured difference was typically a third of that, so a ranking of metals is the calculation's, and may not hold in real contacts. The 25 electron barriers that were calculated at 0.6 eV or less, with 1.5 eV or more for holes, were 0.5 eV too low on average. About a fifth of the library was added after this comparison: most of its magnets, ordered alloys and semimetals, every crystal of over 24 atoms, and those with Pr, Nd or a noble gas. Eleven electron barriers with those metals, seven of them Cr's, were then 0.77 eV off, or 0.43 without Cr on BN, which was 2.2 eV too low. Three more were stopped unfinished.", "properties": {"electron barrier": {"bar": "missed, with an error in a change of substrate of 0.63 eV, against a bar of 0.40 and 1.31 for predicting no change", "least_change_taken_as_resolved": "0.65 eV"}, "hole barrier": {"bar": "missed, with an error in a change of substrate of 0.80 eV, against a bar of 0.40 and 1.71 for predicting no change", "least_change_taken_as_resolved": "0.8 eV"}}, "failed": {"a barrier's change between two metals on one substrate": "an error of 0.44 eV, against a bar of 0.40 and 0.38 for predicting no change", "work of separation": "an error in a change of 1.04 J/m², against a bar of 0.45 and 0.54 for predicting no change"}}, "known_limit": "Against measurements of liquid metals on crystals with a gap, this method's works of separation did worse than predicting no change. They are those of ideal, clean faces, and can be many times the measured ones, above all on diamond, SiC and nitrides.", "warnings": ["Nothing tests how far the two crystals would react in time, or whether this interface could be grown. Other faces, endings or oxygen contents can give very different values."], "caution": "Some of these results are doubtful; see the notes after them.", "substrate": {"formula": "SrCO3", "space_group": "Pnma", "lattice_lengths_A": [5.914, 5.107, 8.407], "face": "(100)", "cells_in_the_ending": 1, "outer_planes_before_relaxing": "CO₃, Sr₂ at 1.0 Å, CO₃ at 1.9 Å, CO₃ at 3.0 Å", "on_the_relaxed_bare_face": "each element's outermost atom lies at a depth of 0.0 Å for C, 0.0 Å for O and 0.8 Å for Sr", "hse06_gap_eV": 6.4, "r2scan_rvv10_gap_without_spin_orbit_coupling_eV": 5.05, "spin_orbit_coupling_included": true, "bare_ionisation_energy_eV": 7.28, "bare_electron_affinity_eV": 0.88}, "film": {"formula": "BaMoO3", "space_group": "Pm-3m", "lattice_lengths_A": [4.03, 4.03, 4.03], "face": "(111)", "cells_in_the_ending": 1, "outer_planes_before_relaxing": "Mo, BaO₃ at 1.2 Å, Mo at 2.3 Å", "on_the_relaxed_bare_face": "each element's outermost atom lies at a depth of 0.0 Å for Mo, 0.5 Å for O and 0.8 Å for Ba", "note": "The lattice lengths are the unstrained crystal's, and the bare levels the strained film's.", "bare_work_function_eV": 3.95}, "fit": "3 cells of BaMoO₃(111) on 2 of SrCO₃(100), with [11-2] along [011], in 85.9 Å² and 215 atoms; the film is strained by +3.5% and −1.7% in the plane and −0.5% along its normal", "values": {"electron_barrier_eV": 1.33, "hole_barrier_eV": 5.07, "work_of_separation_J_per_m2": 0.92, "shortest_distance_across_A": 2.23, "interface_dipole_eV": 1.74}, "standard_errors": {}, "definitions": {"electron_barrier_eV": "The substrate's conduction edge less the Fermi level.", "hole_barrier_eV": "The Fermi level less the substrate's valence edge.", "work_of_separation_J_per_m2": "The energy to part the interface into two relaxed slabs, with the film still strained.", "shortest_distance_across_A": "The shortest distance between an atom of the substrate and one of the film.", "interface_dipole_eV": "How far joining raises the film's levels against the substrate's, from where a common vacuum level puts them."}, "search": ["the learned potential PET-MAD, with D3's dispersion, relaxed 32 placings of 2 pairs of endings, and has a work of separation of 1.13 J/m² for this one", "SrCO₃ ends, before relaxing and in one cell of its face, in CO₃, Sr₂ at 1.0 Å, CO₃ at 1.9 Å, CO₃ at 3.0 Å", "BaMoO₃ ends, before relaxing and in one cell of its face, in Mo, BaO₃ at 1.2 Å, Mo at 2.3 Å"], "other_endings": ["in the same DFT with BaMoO₃ ending in BaO₃, Mo at 1.2 Å, BaO₃ at 2.3 Å, which ranks 0.47 J/m² behind: electron barrier 2.27 eV, hole barrier 4.14 eV, dipole −0.94 eV and work of separation 0.47 J/m², with a bare work function of 2.21 eV for BaMoO₃ and O–C nearest across (its joined cell's furthest atom, of Sr, moved 0.41 Å)"], "bonding": "shortest distance across 2.23 Å (Mo–O, the film's atom first); contacts within 1.17 times their covalent radii and 0.7 Å of both atoms' shortest: Mo–O 3.5 per nm² at 2.23–2.27 Å, Mo–C 1.2 per nm² at 2.67 Å, Ba–O 2.3 per nm² at 2.86–2.90 Å, Ba–C 1.2 per nm² at 3.28 Å, Mo–Sr 3.5 per nm² at 3.38–4.00 Å", "structure": {"cell_A": [[5.107, 8.407, 0.0], [-5.107, 8.407, 0.0], [0.0, 0.0, 44.8]], "symbols": "C O O O Sr Sr O O O C C O O O Sr Sr O O O C C O O O Sr Sr O O O C C O O O Sr Sr O O O C C O O O Sr Sr O O O C C O O O Sr Sr O O O C C O O O Sr Sr O O O C C O O O Sr Sr O O O C C O O O Sr Sr O O O C C O O O Sr Sr O O O C C O O O Sr Sr O O O C C O O O Sr Sr O O O C C O O O Sr Sr O O O C C O O O Sr Sr O O O C Ba O O O Mo Ba O O O Mo Ba O O O Mo Ba O O O Mo Ba O O O Mo Ba O O O Mo Ba O O O Mo Ba O O O Mo Ba O O O Mo Ba O O O Mo Ba O O O Mo Ba O O O Mo Ba O O O Mo Ba O O O Mo Ba O O O Mo", "substrate_atoms": 140, "positions_from_the_learned_potential_A": [[1.28, 2.13, 6.54], [0.17, 2.79, 6.58], [-2.72, 11.2, 6.61], [-3.82, 9.25, 6.54], [1.28, 4.83, 7.55], [-1.28, 9.29, 7.38], [-1.28, 13.41, 8.34], [-0.16, 15.33, 8.26], [2.72, 6.92, 8.25], [-1.28, 14.69, 8.3], [1.28, 2.18, 9.47], [0.16, 1.54, 9.46], [-2.72, 9.94, 9.47], [1.28, 3.46, 9.58], [1.28, 7.73, 10.3], [-1.28, 11.92, 10.44], [3.83, 7.68, 11.24], [-0.16, 14.15, 11.31], [2.72, 5.75, 11.31], [3.83, 6.4, 11.31], [-3.83, 10.43, 12.39], [0.16, 2.68, 12.39], [-2.71, 11.08, 12.39], [-3.83, 9.15, 12.45], [1.28, 4.91, 13.3], [-1.28, 9.11, 13.38], [-1.28, 13.35, 14.23], [-0.16, 15.29, 14.29], [2.71, 6.88, 14.29], [-1.28, 14.64, 14.3], [1.28, 2.18, 15.35], [0.16, 1.53, 15.35], [-2.71, 9.93, 15.35], [1.28, 3.46, 15.41], [1.28, 7.7, 16.26], [-1.28, 11.91, 16.34], [3.83, 7.67, 17.19], [-0.16, 14.14, 17.25], [2.71, 5.73, 17.25], [3.83, 6.38, 17.25], [-3.83, 10.43, 18.3], [0.16, 2.68, 18.3], [-2.71, 11.08, 18.3], [-3.83, 9.15, 18.36], [1.28, 4.91, 19.22], [-1.28, 9.11, 19.3], [-1.28, 13.35, 20.15], [-0.16, 15.29, 20.21], [2.71, 6.88, 20.21], [-1.28, 14.64, 20.21], [1.29, 2.15, 21.32], [0.16, 1.52, 21.3], [-2.7, 9.92, 21.35], [1.29, 3.44, 21.38], [1.28, 7.71, 22.07], [-1.31, 11.9, 22.21], [3.8, 7.67, 23.16], [-0.19, 14.15, 23.28], [2.7, 5.73, 23.15], [3.8, 6.39, 23.22], [-3.88, 10.4, 24.38], [0.12, 2.66, 24.31], [-2.75, 11.03, 24.37], [-3.87, 9.13, 24.51], [1.28, 4.92, 25.05], [-1.29, 9.04, 25.26], [-0.1, 13.83, 26.74], [-0.1, 16.02, 26.8], [3.21, 6.55, 25.96], [-0.77, 14.93, 26.49], [1.28, 10.54, 6.54], [0.17, 11.19, 6.58], [2.39, 11.2, 6.61], [1.28, 9.25, 6.54], [1.28, 13.23, 7.55], [3.83, 9.29, 7.38], [-1.28, 5.0, 8.34], [-0.16, 6.92, 8.26], [-2.39, 6.92, 8.25], [-1.28, 6.29, 8.3], [1.28, 10.58, 9.47], [0.16, 9.95, 9.46], [2.39, 9.94, 9.47], [1.28, 11.87, 9.58], [-3.83, 7.73, 10.3], [-1.28, 3.51, 10.44], [-1.28, 7.68, 11.24], [-0.16, 5.75, 11.31], [-2.39, 5.75, 11.31], [-1.28, 6.4, 11.31], [1.28, 10.43, 12.39], [0.16, 11.08, 12.39], [2.4, 11.08, 12.39], [1.28, 9.15, 12.45], [1.28, 13.31, 13.3], [3.83, 9.11, 13.38], [-1.28, 4.94, 14.23], [-0.16, 6.88, 14.29], [-2.4, 6.88, 14.29], [-1.28, 6.23, 14.3], [1.28, 10.58, 15.35], [0.16, 9.93, 15.35], [2.4, 9.93, 15.35], [1.28, 11.87, 15.41], [-3.83, 7.7, 16.26], [-1.28, 3.5, 16.34], [-1.28, 7.67, 17.19], [-0.16, 5.73, 17.25], [-2.4, 5.73, 17.25], [-1.28, 6.38, 17.25], [1.28, 10.43, 18.3], [0.16, 11.08, 18.3], [2.4, 11.08, 18.3], [1.28, 9.15, 18.36], [1.28, 13.31, 19.22], [3.83, 9.11, 19.3], [-1.28, 4.94, 20.15], [-0.16, 6.88, 20.21], [-2.4, 6.88, 20.21], [-1.28, 6.23, 20.21], [1.26, 10.6, 21.33], [0.16, 9.95, 21.32], [2.37, 9.97, 21.3], [1.28, 11.88, 21.44], [-3.85, 7.72, 22.13], [-1.24, 3.49, 22.17], [-1.34, 7.68, 23.21], [-0.15, 5.77, 23.16], [-2.36, 5.73, 23.06], [-1.27, 6.4, 23.17], [1.21, 10.36, 24.24], [0.1, 11.01, 24.33], [2.33, 10.99, 24.2], [1.16, 9.08, 24.26], [1.41, 13.18, 24.83], [3.66, 9.14, 25.2], [-1.33, 4.87, 25.86], [-0.3, 6.81, 26.23], [-2.53, 6.73, 26.26], [-1.37, 6.09, 26.12], [1.47, 9.36, 38.26], [-3.48, 9.35, 38.15], [-1.1, 2.4, 38.13], [3.99, 7.92, 38.12], [-1.9, 3.76, 37.27], [-0.18, 0.95, 36.03], [-0.14, 9.36, 35.94], [2.36, 7.96, 35.93], [2.37, 10.75, 35.93], [1.53, 9.36, 34.77], [-1.88, 3.75, 33.65], [3.24, 9.35, 33.65], [0.68, 10.76, 33.65], [0.68, 2.35, 33.65], [-0.18, 0.96, 32.5], [1.55, 9.37, 31.42], [-3.58, 9.37, 31.28], [-1.04, 2.38, 31.25], [4.06, 7.97, 31.36], [-1.92, 3.83, 30.1], [-0.14, 0.88, 29.15], [-0.26, 9.33, 28.63], [2.46, 7.9, 28.88], [2.41, 10.84, 28.85], [1.56, 9.36, 28.25], [1.47, 3.75, 38.26], [1.63, 12.16, 38.15], [-1.1, 13.61, 38.13], [-1.12, 10.72, 38.12], [3.21, 6.56, 37.27], [-0.18, 12.16, 36.03], [-0.14, 3.75, 35.94], [-2.75, 10.77, 35.93], [2.37, 5.14, 35.93], [1.53, 3.75, 34.77], [3.23, 6.56, 33.65], [-1.87, 12.16, 33.65], [0.68, 5.16, 33.65], [0.68, 13.56, 33.65], [-0.18, 12.15, 32.49], [1.54, 3.74, 31.45], [1.5, 12.16, 31.3], [-1.05, 13.52, 31.36], [-1.02, 10.73, 31.21], [3.27, 6.53, 30.17], [-0.17, 12.19, 29.05], [-0.28, 3.78, 28.82], [-2.67, 10.62, 28.67], [2.44, 5.16, 28.92], [1.48, 3.73, 28.31], [-3.64, 6.55, 38.26], [1.63, 6.55, 38.15], [-1.1, 8.0, 38.13], [-1.12, 5.12, 38.12], [-1.9, 9.36, 37.27], [-0.18, 6.56, 36.03], [-0.14, 14.96, 35.94], [-2.75, 5.16, 35.93], [-2.74, 7.95, 35.93], [-3.58, 6.56, 34.77], [-1.88, 9.36, 33.65], [-1.87, 6.55, 33.65], [-4.43, 7.96, 33.65], [0.68, 7.96, 33.65], [-0.17, 6.56, 32.49], [-3.55, 6.56, 31.42], [1.53, 6.55, 31.26], [-0.99, 7.95, 31.3], [-1.01, 5.17, 31.32], [-1.88, 9.28, 30.05], [-0.24, 6.56, 29.07], [-0.12, 14.92, 29.22], [-2.73, 5.2, 29.0], [-2.74, 7.92, 28.99], [-3.73, 6.56, 28.01]], "relaxed_positions_A": [[1.28, 2.13, 6.54], [0.17, 2.79, 6.58], [-2.72, 11.2, 6.61], [-3.82, 9.25, 6.54], [1.28, 4.83, 7.55], [-1.28, 9.29, 7.38], [-1.28, 13.41, 8.34], [-0.16, 15.33, 8.26], [2.72, 6.92, 8.25], [-1.28, 14.69, 8.3], [1.28, 2.18, 9.47], [0.16, 1.54, 9.46], [-2.72, 9.94, 9.47], [1.28, 3.46, 9.58], [1.28, 7.73, 10.3], [-1.28, 11.92, 10.44], [3.83, 7.68, 11.24], [-0.16, 14.15, 11.31], [2.72, 5.75, 11.31], [3.83, 6.4, 11.31], [-3.83, 10.43, 12.39], [0.16, 2.68, 12.39], [-2.71, 11.08, 12.39], [-3.83, 9.15, 12.45], [1.28, 4.91, 13.3], [-1.28, 9.11, 13.38], [-1.28, 13.35, 14.23], [-0.16, 15.29, 14.29], [2.71, 6.88, 14.29], [-1.28, 14.64, 14.3], [1.28, 2.18, 15.35], [0.16, 1.53, 15.35], [-2.71, 9.93, 15.35], [1.28, 3.46, 15.41], [1.28, 7.7, 16.26], [-1.28, 11.91, 16.34], [3.83, 7.67, 17.19], [-0.16, 14.14, 17.25], [2.71, 5.73, 17.25], [3.83, 6.38, 17.25], [-3.83, 10.43, 18.3], [0.16, 2.68, 18.3], [-2.71, 11.08, 18.3], [-3.83, 9.15, 18.36], [1.28, 4.91, 19.22], [-1.28, 9.11, 19.3], [-1.28, 13.35, 20.15], [-0.16, 15.29, 20.21], [2.71, 6.88, 20.21], [-1.28, 14.64, 20.21], [1.28, 2.15, 21.26], [0.17, 1.51, 21.27], [-2.71, 9.91, 21.28], [1.28, 3.44, 21.3], [1.27, 7.69, 22.14], [-1.3, 11.88, 22.27], [3.83, 7.65, 23.09], [-0.16, 14.14, 23.32], [2.72, 5.7, 23.12], [3.82, 6.36, 23.2], [-3.85, 10.43, 24.27], [0.15, 2.66, 24.21], [-2.73, 11.07, 24.27], [-3.85, 9.14, 24.39], [1.29, 4.94, 25.15], [-1.32, 9.09, 25.42], [-0.09, 13.91, 26.77], [-0.14, 16.1, 26.77], [3.26, 6.6, 25.84], [-0.76, 15.0, 26.46], [1.28, 10.54, 6.54], [0.17, 11.19, 6.58], [2.39, 11.2, 6.61], [1.28, 9.25, 6.54], [1.28, 13.23, 7.55], [3.83, 9.29, 7.38], [-1.28, 5.0, 8.34], [-0.16, 6.92, 8.26], [-2.39, 6.92, 8.25], [-1.28, 6.29, 8.3], [1.28, 10.58, 9.47], [0.16, 9.95, 9.46], [2.39, 9.94, 9.47], [1.28, 11.87, 9.58], [-3.83, 7.73, 10.3], [-1.28, 3.51, 10.44], [-1.28, 7.68, 11.24], [-0.16, 5.75, 11.31], [-2.39, 5.75, 11.31], [-1.28, 6.4, 11.31], [1.28, 10.43, 12.39], [0.16, 11.08, 12.39], [2.4, 11.08, 12.39], [1.28, 9.15, 12.45], [1.28, 13.31, 13.3], [3.83, 9.11, 13.38], [-1.28, 4.94, 14.23], [-0.16, 6.88, 14.29], [-2.4, 6.88, 14.29], [-1.28, 6.23, 14.3], [1.28, 10.58, 15.35], [0.16, 9.93, 15.35], [2.4, 9.93, 15.35], [1.28, 11.87, 15.41], [-3.83, 7.7, 16.26], [-1.28, 3.5, 16.34], [-1.28, 7.67, 17.19], [-0.16, 5.73, 17.25], [-2.4, 5.73, 17.25], [-1.28, 6.38, 17.25], [1.28, 10.43, 18.3], [0.16, 11.08, 18.3], [2.4, 11.08, 18.3], [1.28, 9.15, 18.36], [1.28, 13.31, 19.22], [3.83, 9.11, 19.3], [-1.28, 4.94, 20.15], [-0.16, 6.88, 20.21], [-2.4, 6.88, 20.21], [-1.28, 6.23, 20.21], [1.27, 10.59, 21.25], [0.16, 9.93, 21.27], [2.39, 9.95, 21.22], [1.26, 11.87, 21.33], [-3.83, 7.7, 22.22], [-1.25, 3.49, 22.23], [-1.32, 7.66, 23.23], [-0.15, 5.76, 23.12], [-2.38, 5.71, 23.09], [-1.28, 6.38, 23.17], [1.19, 10.33, 24.18], [0.1, 11.0, 24.28], [2.32, 10.96, 24.06], [1.18, 9.05, 24.26], [1.44, 13.12, 25.0], [3.68, 9.13, 25.15], [-1.27, 4.92, 25.75], [-0.24, 6.84, 26.25], [-2.46, 6.76, 26.21], [-1.3, 6.14, 26.08], [1.44, 9.46, 38.29], [-3.51, 9.46, 38.18], [-1.13, 2.5, 38.16], [3.96, 8.03, 38.16], [-1.93, 3.86, 37.3], [-0.21, 1.06, 36.06], [-0.16, 9.46, 35.97], [2.33, 8.07, 35.96], [2.34, 10.85, 35.96], [1.5, 9.46, 34.8], [-1.9, 3.86, 33.68], [3.21, 9.46, 33.68], [0.65, 10.87, 33.68], [0.65, 2.46, 33.68], [-0.22, 1.07, 32.56], [1.52, 9.47, 31.47], [-3.64, 9.48, 31.32], [-1.05, 2.48, 31.31], [4.04, 8.09, 31.38], [-1.95, 3.9, 30.14], [-0.19, 0.99, 29.17], [-0.33, 9.4, 28.67], [2.45, 8.05, 28.94], [2.38, 10.91, 28.97], [1.48, 9.48, 28.25], [1.44, 3.86, 38.29], [1.6, 12.26, 38.18], [-1.13, 13.71, 38.16], [-1.15, 10.83, 38.16], [3.18, 6.66, 37.3], [-0.21, 12.27, 36.06], [-0.16, 3.86, 35.97], [-2.78, 10.87, 35.96], [2.34, 5.25, 35.96], [1.5, 3.86, 34.8], [3.2, 6.66, 33.68], [-1.9, 12.26, 33.68], [0.65, 5.26, 33.68], [0.65, 13.67, 33.68], [-0.22, 12.26, 32.55], [1.52, 3.84, 31.49], [1.45, 12.27, 31.35], [-1.08, 13.64, 31.38], [-1.03, 10.84, 31.28], [3.22, 6.65, 30.18], [-0.21, 12.31, 29.13], [-0.33, 3.91, 28.85], [-2.64, 10.8, 28.87], [2.41, 5.26, 28.99], [1.42, 3.82, 28.33], [-3.67, 6.66, 38.29], [1.6, 6.66, 38.18], [-1.13, 8.11, 38.16], [-1.15, 5.22, 38.16], [-1.93, 9.46, 37.3], [-0.21, 6.66, 36.06], [-0.16, 15.07, 35.97], [-2.78, 5.27, 35.96], [-2.77, 8.05, 35.96], [-3.61, 6.66, 34.8], [-1.9, 9.46, 33.68], [-1.9, 6.66, 33.68], [-4.46, 8.06, 33.68], [0.65, 8.06, 33.68], [-0.19, 6.66, 32.54], [-3.58, 6.67, 31.43], [1.48, 6.67, 31.31], [-1.02, 8.05, 31.34], [-1.03, 5.28, 31.35], [-1.92, 9.42, 30.09], [-0.26, 6.66, 29.14], [-0.15, 15.04, 29.24], [-2.76, 5.28, 29.04], [-2.76, 8.04, 29.01], [-3.73, 6.67, 28.05]], "largest_force_eV_per_A": 0.246}, "notes_on_the_results": {"warnings": ["The joined cell has rearranged, moving an atom of O in SrCO₃ by 1.5 Å, and another search could end elsewhere."]}, "run_times": ["structure search with the learned potential PET-MAD and D3 (215 atoms): 1,130 s on 16 vCPUs (AMD EPYC).", "r²SCAN+rVV10 potentials and edges of a bulk crystal in our DFT code (20 atoms): 7 s on 16 vCPUs (AMD EPYC).", "HSE06 band edges of a bulk crystal in our DFT code (20 atoms): 9 s on 16 vCPUs (AMD EPYC).", "r²SCAN+rVV10 relaxation of a slab in our DFT code, 5 runs (75 to 215 atoms): 90 to 2,718 s each on 16 vCPUs (Intel Xeon).", "r²SCAN+rVV10 single point of a slab in our DFT code, 2 runs (215 atoms): 190 to 229 s each on 60 vCPUs (AMD EPYC).", "r²SCAN+rVV10 single point of a slab in our DFT code, 3 runs (75 to 140 atoms): 78 to 153 s each on 16 vCPUs (Intel Xeon)."]}